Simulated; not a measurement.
{"formula": "Ra(OH)2·3H2O", "space_group": "Pnma", "property": "orbital make-up of the electronic states", "method": {"name": "r²SCAN+rVV10, with Löwdin's projections of the states", "program": "our DFT code", "known_error": "In our tests on 61 crystals, our DFT code and VASP agreed within 0.05 eV on a centre and 1 point on a share nine times in ten, but another choice of orbitals often changes a share by 10 to 60% of itself, and typically moves a centre by 0.1 eV, or by 0.3 for an early metal's d and 0.7 for a metal's p."}, "notes": ["Our DFT code projects the states on free atoms' orbitals, made orthogonal by Löwdin's method, and our own script averages over energy, so counts and shares are approximate.", "A shell's centre is the mean energy of the middle 80% of its filled states, over all its element's atoms, and its marks are the means around their 10% and 90% points. Its count includes its share of the bonds, so a formally empty shell has one too.", "What a shell has below the lowest energy that is counted, as in the 2s bands of N, O and F, is left out, so its count can be short.", "Energies are from the valence-band top, and states are counted down to −12 eV. A shell may have gaps between its marks, so its centre is a mean and needn't be a level. Weight in a distant band can pull a mark far out, and the centre too.", "The shares of the highest filled and the lowest empty state are means over any states that are degenerate with them. Those within 0.3 eV can differ, since a flatter band nearby can outweigh that state.", "The empty d shell of Ra is projected on for the shares, and not for the counts.", "The d shell of Ra is wide enough to take in part of the neighbours' states, so its weight in the filled states can be too high.", "The values leave out spin–orbit coupling.", "The remaining notes are on the crystal's structure and ground state.", "Nearly all the compounds of Ra from which the hull is built are copies of like elements' compounds, so a missing competing phase is likelier than usual.", "The gap in r²SCAN+rVV10 is typically 20 to 30% too narrow, by our tests."], "caution": "Some of these results are doubtful; see the notes after them.", "values": {"filled_shells": {"O 2p": {"electrons_per_atom": 5.1, "centre_eV": -2.53, "lower_mark_eV": -6.8, "upper_mark_eV": -0.2}, "H 1s": {"electrons_per_atom": 0.4, "centre_eV": -5.79, "lower_mark_eV": -7.1, "upper_mark_eV": -3.2}}, "shares_within_0.3_eV_of_the_valence_band_top_percent": {"O 2p": 95, "Ra 6d": 1, "H 1s": 1, "the rest": 3}, "shares_within_0.3_eV_of_the_conduction_band_bottom_percent": {"H 1s": 19, "O 2p": 3, "Ra 6d": 1, "the rest": 76}, "shares_of_the_highest_filled_state_percent": {"O 2p": 98, "H 1s": 1, "the rest": 2}, "shares_of_the_lowest_empty_state_percent": {"H 1s": 18, "O 2p": 2, "Ra 6d": 1, "the rest": 79}}, "structure": {"cell": {"a": 7.695, "b": 11.235, "c": 6.023}, "sites": [["Ra", "4c", 0.0349, 0.25, 0.0728], ["O", "4c", 0.4002, 0.25, 0.9712], ["O", "8d", 0.0602, 0.0755, 0.7459], ["O", "8d", 0.2267, 0.0943, 0.3678], ["H", "8d", 0.0356, 0.5204, 0.2726], ["H", "8d", 0.0424, 0.68, 0.3986], ["H", "8d", 0.17, 0.0805, 0.5167], ["H", "8d", 0.1973, 0.5237, 0.8324]], "relaxed_in": "r²SCAN+rVV10", "starting_structure": "a guess, made by putting other elements into another crystal's structure, with its cell estimated from like compounds, by learned potentials and a fit to DFT's volumes"}, "ground_state": {"method": "r²SCAN+rVV10", "program": "our DFT code", "energy_above_hull_meV_per_atom": 0, "magnetic_order": "none"}, "notes_on_the_results": {"notes": ["The rest of the states lies in shells that aren't named, such as most elements' outer s, or in no orbital, as between the atoms. At the conduction-band bottom it is so large that the named shells are a poor description. Most metals' empty p shells aren't projected on, so their neighbours' counts and shares take in part of that weight."]}, "run_times": {"this_property": ["Our DFT code, r²SCAN+rVV10 single point with density of states, 2 runs (56 atoms, 48 k-points, 360-point k-mesh for the density of states): 98 s to 2.2 min each on 16 vCPUs (Intel Xeon).", "Of these, the runs added for the analysis of the shells (methods run: r²SCAN+rVV10) used 26 vCPU-minutes.", "Of these, the runs added for the analysis of the band edges (methods run: r²SCAN+rVV10) used 35 vCPU-minutes.", "A calculation may also rest on runs that weren't added for it."]}}